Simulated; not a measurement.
{"material": "Pnma YFeO₃(100) on R-3 ZnTiO₃(10-14)", "family": "junctions of semiconductors and insulators", "design": {"substrate": "ZnTiO3", "film": "YFeO3", "fit": 1}, "method": "One abrupt interface between two stoichiometric slabs in vacuum, at 0 K, with the film strained to the substrate. Indices are on the axes of each space group's standard setting. Each crystal was relaxed beforehand in r²SCAN+rVV10 in VASP. The learned potential PET-MAD ranked its faces and endings, and with D3 chose the arrangement, and but for magnetic metals and some other magnets set the film's thinning and inner displacements and each slab's far face, which DFT holds as they are. r²SCAN+rVV10 in our DFT code (PAW, 480 eV, dipole correction) relaxed up to 6 Å on each side of the interface, and the same atoms of each slab alone, for up to three pairs of endings. The values are those of the pair with the highest work of separation less the cost of its two cuts, which is the potential's less what the bare slabs gain in DFT. Band edges are those of the unstrained bulk crystals in HSE06, plus any spin–orbit shift from r²SCAN in VASP, lined up by the atoms' potentials in each slab's middle, and followed to the interface along any field there.", "check_against_measurements": {"summary": "The valence offsets were compared with published measurements on 103 pairs, whatever face was measured, and the conduction offsets on 40, many of them derived from measured gaps. They were 0.91 and 0.93 eV off (root mean square). Half of the valence offsets were within 0.38 eV, but 19 missed by over 1 eV, and the worst by 3.9 eV. Sorted afterwards, those with a face that is said to be made neutral by a partly filled plane, or with a warning of a field, did no better than predicting no change, and those with a gap of over 6 eV were about 1.2 eV off. The work and the dipole are unchecked. About a fifth of the library was added after this comparison: most of its magnets, ordered alloys and semimetals, every crystal of over 24 atoms, and those with Pr, Nd or a noble gas.", "properties": {"valence offset": {"bar": "missed, with a mean error in a change of 0.92 eV, against a bar of 0.35 and 1.76 for predicting no change", "least_change_taken_as_resolved": "0.95 eV"}, "conduction offset": {"bar": "missed, with a mean error in a change of 0.70 eV, against a bar of 0.35 and 1.42 for predicting no change", "least_change_taken_as_resolved": "0.95 eV"}}}, "known_limit": "Our DFT code often warns that a k-mesh, which is shifted off Γ, lacks the crystal's symmetry. For 107 bulk crystals with that warning, the HSE06 gaps were within 0.1 eV of VASP's. Its effect on the slabs is untested.", "warnings": ["HSE06 can miss a magnet's gap by over 1 eV. It makes those of iron(III)'s and chromium(III)'s oxides too wide, and those of manganese(II)'s compounds too narrow.", "Nothing tests how far the two crystals would react in time, or whether this interface could be grown. Other faces, endings or oxygen contents can give very different values."], "caution": "Some of these results are doubtful; see the notes after them.", "substrate": {"formula": "ZnTiO3", "space_group": "R-3", "lattice_lengths_A": [5.069, 5.069, 13.822], "face": "(10-14)", "cells_in_the_ending": 1, "outer_planes_before_relaxing": "O, O₂ at 0.7 Å, ZnTi at 1.1 Å, ZnTi at 1.5 Å (the cut goes through a plane of O₂, and leaves it partly filled, with O)", "on_the_relaxed_bare_face": "each element's outermost atom lies at a depth of 0.0 Å for O, 1.0 Å for Ti and 1.1 Å for Zn", "hse06_gap_eV": 4.76, "r2scan_rvv10_gap_without_spin_orbit_coupling_eV": 3.45, "spin_orbit_coupling_included": true, "bare_ionisation_energy_eV": 8.35, "bare_electron_affinity_eV": 3.59}, "film": {"formula": "YFeO3", "space_group": "Pnma", "lattice_lengths_A": [5.588, 7.568, 5.253], "face": "(100)", "cells_in_the_ending": 1, "outer_planes_before_relaxing": "O₂, YO at 0.8 Å, Fe₂O at 1.2 Å, Y at 1.5 Å", "on_the_relaxed_bare_face": "each element's outermost atom lies at a depth of 0.0 Å for O, 0.5 Å for Y and 0.9 Å for Fe", "space_group_note": "The group is that without the spins. The cell was relaxed in a magnetic order of lower symmetry.", "note": "The lattice lengths are the unstrained crystal's, and the bare levels the strained film's.", "hse06_gap_eV": 3.63, "r2scan_rvv10_gap_without_spin_orbit_coupling_eV": 1.64, "spin_orbit_coupling_included": false, "bare_ionisation_energy_eV": 6.8, "bare_electron_affinity_eV": 3.17}, "fit": "1 cell of YFeO₃(100) on 1 of ZnTiO₃(10-14), with [001] along [1-210], in 37.8 Å² and 150 atoms; the film is strained by −1.6% and −3.5% in the plane and +2.4% along its normal", "values": {"valence_offset_eV": 0.77, "conduction_offset_eV": -0.36, "work_of_separation_J_per_m2": 1.98, "shortest_distance_across_A": 1.96, "interface_dipole_eV": -0.78, "alignment": "straddling (type I), with the lower conduction edge in YFeO₃ and the higher valence edge in YFeO₃"}, "standard_errors": {}, "definitions": {"valence_offset_eV": "The film's valence edge less the substrate's.", "conduction_offset_eV": "The film's conduction edge less the substrate's.", "work_of_separation_J_per_m2": "The energy to part the interface into two relaxed slabs, with the film still strained.", "shortest_distance_across_A": "The shortest distance between an atom of the substrate and one of the film.", "interface_dipole_eV": "How far joining raises the film's levels against the substrate's, from where a common vacuum level puts them."}, "search": ["the learned potential PET-MAD, with D3's dispersion, relaxed 32 placings, and has a work of separation of 2.10 J/m² for this one", "ZnTiO₃ ends, before relaxing and in one cell of its face, in O, O₂ at 0.7 Å, ZnTi at 1.1 Å, ZnTi at 1.5 Å (the cut goes through a plane of O₂, and leaves it partly filled, with O)", "YFeO₃ ends, before relaxing and in one cell of its face, in O₂, YO at 0.8 Å, Fe₂O at 1.2 Å, Y at 1.5 Å", "the potential has no spin, and was given Ga in place of Fe"], "other_endings": [], "bonding": "shortest distance across 1.96 Å (O–Ti, the film's atom first); contacts within 1.17 times their covalent radii and 0.7 Å of both atoms' shortest: O–Ti 2.6 per nm² at 1.96 Å, O–Zn 2.6 per nm² at 2.02 Å, Fe–O 2.6 per nm² at 2.16 Å, Y–O 5.3 per nm² at 2.31–2.42 Å", "magnetism": ["bulk YFeO₃ is antiferromagnetic, with 4.0 µB on Fe, which came lowest from 4 collinear starts in VASP's r²SCAN before it was relaxed, by 82 meV for each magnetic atom; longer and non-collinear orders weren't tried, and the real crystal's may differ", "in our DFT code's spheres, which differ from VASP's, its magnetic atoms nearest the interface have 3.6 to 3.7 µB on Fe, against 3.6 µB on Fe at the bare face; inside the slab they have 3.7 µB on Fe", "YFeO₃'s cells are counted as magnetic ones, and its slab's moments needn't cancel", "YFeO₃'s edges leave out spin–orbit coupling", "with spins started as in the bulk, the joined cell has 0.0 µB, and its parts 0.0"], "moments_of_the_structures_atoms_bohr_magnetons": [-0.0, 0.0, 0.0, 0.0, 0.0, -0.0, 0.0, -0.0, -0.0, -0.0, -0.0, -0.0, -0.0, 0.0, 0.0, 0.0, 0.0, -0.0, -0.0, -0.0, -0.0, -0.0, -0.0, 0.0, 0.0, -0.0, 0.0, -0.0, -0.0, -0.0, -0.0, -0.0, -0.0, 0.0, 0.0, 0.0, 0.0, -0.0, -0.0, -0.0, 0.0, -0.0, 0.0, 0.0, 0.0, -0.0, 0.0, 0.0, -0.0, 0.0, -0.0, 0.0, 0.0, -0.0, 0.0, 0.0, -0.0, 0.0, 0.0, -0.0, 0.0, -0.0, 0.0, 0.01, 0.0, -0.01, 0.01, -0.0, -0.0, 0.06, 0.18, -0.18, 0.0, 0.0, -3.56, 3.56, -0.0, -0.0, -0.01, 0.01, 0.05, -0.05, -0.0, -0.0, 3.7, -3.7, 0.0, -0.0, -0.01, 0.01, 0.02, -0.02, -0.0, 0.0, -3.73, 3.73, -0.0, 0.0, 0.02, -0.02, -0.02, 0.02, -0.0, -0.0, 3.73, -3.73, 0.0, -0.0, -0.02, 0.02, 0.02, -0.02, -0.0, 0.0, -3.73, 3.73, 0.0, 0.0, 0.02, -0.02, -0.02, 0.02, -0.0, 0.0, 3.73, -3.73, -0.0, -0.0, -0.02, 0.03, 0.03, -0.01, -0.0, -0.0, -3.73, 3.72, 0.0, 0.0, -0.07, -0.02, -0.02, 0.0, 0.0, -0.02, 3.71, -3.58, -0.0, -0.0, -0.13, 0.1], "structure": {"cell_A": [[5.069, 0.0, 0.0], [0.0, 7.449, 0.0], [0.0, 0.0, 56.0]], "symbols": "O O O Ti Zn Zn Ti O O O O O O Ti Zn Zn Ti O O O O O O Ti Zn Zn Ti O O O O O O Ti Zn Zn Ti O O O O O O Ti Zn Zn Ti O O O O O O Ti Zn Zn Ti O O O O O O Ti Zn Zn Ti O O O O O Y O Fe Fe O Y O O O O Y O Fe Fe O Y O O O O Y O Fe Fe O Y O O O O Y O Fe Fe O Y O O O O Y O Fe Fe O Y O O O O Y O Fe Fe O Y O O O O Y O Fe Fe O Y O O O O Y O Fe Fe O Y O O", "substrate_atoms": 70, "positions_from_the_learned_potential_A": [[3.49, 0.07, 7.36], [4.36, 4.83, 8.04], [0.75, 1.16, 8.04], [4.82, 6.61, 8.31], [4.94, 2.86, 8.51], [2.59, 4.57, 8.9], [2.38, 0.66, 8.66], [1.58, 6.26, 8.86], [3.1, 2.45, 9.05], [3.99, 7.14, 9.85], [0.97, 3.59, 10.02], [1.78, 0.89, 10.72], [3.35, 4.52, 10.83], [2.49, 2.58, 11.02], [2.51, 6.35, 11.14], [5.03, 0.45, 11.4], [5.05, 4.13, 11.52], [4.19, 2.24, 11.74], [0.7, 5.84, 11.81], [1.53, 3.18, 12.53], [3.52, 7.0, 12.73], [4.37, 4.36, 13.45], [0.85, 0.5, 13.48], [0.0, 6.08, 13.76], [0.0, 2.29, 13.83], [2.53, 3.91, 14.15], [2.53, 0.12, 14.22], [1.68, 5.7, 14.5], [3.23, 1.84, 14.53], [4.09, 6.65, 15.25], [0.98, 3.0, 15.44], [1.83, 0.36, 16.16], [3.39, 3.95, 16.19], [2.53, 2.08, 16.47], [2.53, 5.74, 16.55], [-0.0, 7.36, 16.86], [0.0, 3.57, 16.94], [4.22, 1.7, 17.21], [0.7, 5.29, 17.25], [1.55, 2.65, 17.96], [3.52, 6.45, 18.16], [4.37, 3.81, 18.88], [0.85, 7.4, 18.91], [-0.0, 5.53, 19.19], [0.0, 1.74, 19.26], [2.53, 3.36, 19.58], [2.53, 7.02, 19.65], [1.68, 5.15, 19.93], [3.23, 1.29, 19.96], [4.09, 6.1, 20.67], [0.99, 2.46, 20.87], [1.85, 7.26, 21.59], [3.41, 3.4, 21.67], [2.56, 1.51, 21.88], [2.59, 5.2, 22.03], [0.02, 6.76, 22.27], [0.03, 3.03, 22.35], [4.24, 1.14, 22.57], [0.75, 4.71, 22.67], [1.55, 2.06, 23.39], [3.64, 5.88, 23.59], [4.47, 3.23, 24.44], [0.96, 6.87, 24.32], [0.13, 4.97, 24.62], [0.02, 1.13, 24.53], [2.56, 2.67, 24.98], [2.64, 6.58, 25.1], [1.82, 4.56, 25.25], [3.33, 0.78, 25.22], [4.28, 5.65, 26.13], [4.51, 2.77, 48.64], [4.51, 6.19, 48.64], [0.21, 0.76, 48.1], [2.3, 4.48, 48.02], [2.92, 6.23, 47.64], [2.92, 2.73, 47.64], [3.06, 0.76, 47.76], [0.21, 4.48, 47.46], [1.27, 2.23, 46.64], [1.27, 6.73, 46.64], [3.76, 2.99, 45.94], [3.76, 5.97, 45.94], [2.66, 0.76, 45.37], [0.82, 4.48, 45.15], [0.3, 6.32, 44.93], [0.3, 2.64, 44.93], [4.84, 0.76, 44.78], [2.93, 4.48, 44.46], [1.85, 2.21, 43.81], [1.85, 6.75, 43.81], [4.4, 3.0, 43.18], [4.4, 5.96, 43.18], [0.38, 0.76, 42.54], [2.26, 4.48, 42.3], [2.8, 6.34, 42.09], [2.8, 2.62, 42.09], [3.34, 0.76, 41.87], [0.15, 4.48, 41.64], [1.2, 2.23, 41.0], [1.2, 6.73, 41.0], [3.74, 3.0, 40.31], [3.73, 5.96, 40.32], [2.68, 0.76, 39.68], [0.8, 4.48, 39.44], [0.26, 6.34, 39.23], [0.26, 2.62, 39.23], [4.79, 0.76, 39.01], [2.91, 4.48, 38.78], [1.86, 2.23, 38.14], [1.86, 6.73, 38.14], [4.4, 3.0, 37.45], [4.4, 5.96, 37.46], [0.38, 0.76, 36.82], [2.26, 4.48, 36.58], [2.8, 6.34, 36.36], [2.8, 2.62, 36.36], [3.34, 0.76, 36.15], [0.15, 4.48, 35.91], [1.2, 2.23, 35.28], [1.2, 6.73, 35.28], [3.74, 3.0, 34.59], [3.73, 5.96, 34.59], [2.68, 0.76, 33.95], [0.8, 4.48, 33.72], [0.26, 6.34, 33.5], [0.26, 2.62, 33.5], [4.79, 0.76, 33.29], [2.91, 4.48, 33.05], [1.86, 2.23, 32.41], [1.86, 6.73, 32.41], [4.4, 3.03, 31.78], [4.38, 5.95, 31.78], [0.4, 0.73, 31.11], [2.31, 4.48, 30.83], [2.81, 6.35, 30.65], [2.84, 2.6, 30.69], [3.35, 0.76, 30.47], [0.15, 4.52, 30.24], [1.25, 2.21, 29.65], [1.21, 6.71, 29.6], [3.79, 2.99, 28.92], [3.77, 5.96, 28.94], [2.75, 0.76, 28.21], [0.68, 4.45, 28.04], [0.24, 6.38, 27.78], [0.38, 2.52, 27.99], [4.85, 0.78, 27.62], [2.79, 4.49, 27.48], [1.93, 2.39, 26.88], [1.93, 6.59, 26.92]], "relaxed_positions_A": [[3.49, 0.07, 7.36], [4.36, 4.83, 8.04], [0.75, 1.16, 8.04], [4.82, 6.61, 8.31], [4.94, 2.86, 8.51], [2.59, 4.57, 8.9], [2.38, 0.66, 8.66], [1.58, 6.26, 8.86], [3.1, 2.45, 9.05], [3.99, 7.14, 9.85], [0.97, 3.59, 10.02], [1.78, 0.89, 10.72], [3.35, 4.52, 10.83], [2.49, 2.58, 11.02], [2.51, 6.35, 11.14], [5.03, 0.45, 11.4], [5.05, 4.13, 11.52], [4.19, 2.24, 11.74], [0.7, 5.84, 11.81], [1.53, 3.18, 12.53], [3.52, 7.0, 12.73], [4.37, 4.36, 13.45], [0.85, 0.5, 13.48], [0.0, 6.08, 13.76], [0.0, 2.29, 13.83], [2.53, 3.91, 14.15], [2.53, 0.12, 14.22], [1.68, 5.7, 14.5], [3.23, 1.84, 14.53], [4.09, 6.65, 15.25], [0.98, 3.0, 15.44], [1.83, 0.36, 16.16], [3.39, 3.95, 16.19], [2.53, 2.08, 16.47], [2.53, 5.74, 16.55], [0.0, 7.36, 16.86], [0.0, 3.57, 16.94], [4.22, 1.7, 17.21], [0.7, 5.29, 17.25], [1.55, 2.65, 17.96], [3.52, 6.45, 18.16], [4.37, 3.81, 18.88], [0.85, 7.4, 18.91], [0.0, 5.53, 19.19], [0.0, 1.74, 19.26], [2.53, 3.36, 19.58], [2.53, 7.02, 19.65], [1.68, 5.15, 19.93], [3.23, 1.29, 19.96], [4.09, 6.1, 20.67], [1.0, 2.46, 20.87], [1.85, 7.26, 21.59], [3.41, 3.4, 21.65], [2.56, 1.51, 21.88], [2.59, 5.2, 22.03], [0.01, 6.76, 22.28], [0.02, 3.02, 22.35], [4.25, 1.14, 22.56], [0.75, 4.71, 22.66], [1.56, 2.06, 23.38], [3.64, 5.88, 23.58], [4.48, 3.22, 24.41], [0.96, 6.86, 24.32], [0.14, 4.97, 24.62], [0.04, 1.13, 24.53], [2.58, 2.66, 24.98], [2.66, 6.58, 25.1], [1.82, 4.56, 25.25], [3.35, 0.77, 25.21], [4.26, 5.6, 26.11], [4.52, 2.78, 48.71], [4.53, 6.2, 48.71], [0.22, 0.77, 48.17], [2.31, 4.49, 48.09], [2.93, 6.24, 47.71], [2.93, 2.74, 47.71], [3.07, 0.77, 47.83], [0.22, 4.49, 47.52], [1.28, 2.24, 46.71], [1.28, 6.74, 46.71], [3.77, 3.0, 46.0], [3.77, 5.98, 46.01], [2.67, 0.76, 45.44], [0.83, 4.49, 45.22], [0.31, 6.33, 45.0], [0.31, 2.65, 45.0], [4.85, 0.77, 44.85], [2.94, 4.49, 44.53], [1.86, 2.22, 43.88], [1.86, 6.76, 43.88], [4.41, 3.01, 43.24], [4.41, 5.96, 43.25], [0.39, 0.76, 42.61], [2.27, 4.49, 42.37], [2.81, 6.35, 42.16], [2.81, 2.63, 42.16], [3.35, 0.76, 41.94], [0.16, 4.49, 41.7], [1.21, 2.24, 41.07], [1.21, 6.74, 41.07], [3.75, 3.01, 40.38], [3.74, 5.97, 40.38], [2.7, 0.76, 39.75], [0.81, 4.49, 39.51], [0.27, 6.35, 39.29], [0.27, 2.63, 39.29], [4.8, 0.76, 39.08], [2.92, 4.49, 38.84], [1.87, 2.24, 38.21], [1.87, 6.74, 38.2], [4.41, 3.01, 37.52], [4.41, 5.96, 37.52], [0.39, 0.76, 36.88], [2.27, 4.49, 36.65], [2.81, 6.35, 36.43], [2.81, 2.63, 36.43], [3.35, 0.76, 36.22], [0.16, 4.49, 35.98], [1.21, 2.24, 35.34], [1.21, 6.74, 35.34], [3.75, 3.01, 34.66], [3.74, 5.97, 34.66], [2.7, 0.76, 34.02], [0.81, 4.49, 33.79], [0.27, 6.35, 33.57], [0.27, 2.63, 33.57], [4.8, 0.76, 33.36], [2.92, 4.49, 33.12], [1.87, 2.24, 32.48], [1.87, 6.74, 32.48], [4.41, 3.04, 31.81], [4.4, 5.95, 31.82], [0.39, 0.74, 31.18], [2.27, 4.48, 30.9], [2.8, 6.36, 30.69], [2.83, 2.62, 30.72], [3.36, 0.76, 30.48], [0.14, 4.53, 30.26], [1.23, 2.19, 29.65], [1.19, 6.75, 29.62], [3.76, 3.01, 28.95], [3.74, 5.96, 28.97], [2.74, 0.77, 28.24], [0.68, 4.46, 28.07], [0.23, 6.41, 27.81], [0.36, 2.53, 27.99], [4.85, 0.79, 27.59], [2.78, 4.49, 27.48], [1.96, 2.41, 26.89], [1.96, 6.6, 26.93]], "largest_force_eV_per_A": 0.052}, "notes_on_the_results": {"warnings": ["ZnTiO₃'s bare levels, and so the dipole, are those of its partly filled plane, and may be far from a real surface's. So may the line-up, where the crystals hardly bond."]}, "run_times": ["structure search with the learned potential PET-MAD and D3 (150 atoms): 229 s on 16 vCPUs (Intel Xeon).", "r²SCAN+rVV10 potentials and edges of a bulk crystal in our DFT code, 2 runs (10 to 20 atoms): 10 to 20 s each on 16 vCPUs (AMD EPYC, Intel Xeon).", "HSE06 band edges of a bulk crystal in our DFT code, 2 runs (10 to 20 atoms): 10 to 21 s each on 16 vCPUs (AMD EPYC).", "r²SCAN+rVV10 relaxation of a slab in our DFT code, 3 runs (70 to 150 atoms): 78 to 723 s each on 16 vCPUs (Intel Xeon).", "r²SCAN+rVV10 single point of a slab in our DFT code (150 atoms): 313 s on 60 vCPUs (Intel Xeon).", "r²SCAN+rVV10 single point of a slab in our DFT code, 2 runs (70 to 80 atoms): 47 to 204 s each on 16 vCPUs (Intel Xeon)."]}